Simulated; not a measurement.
{"material": "Pm-3m FeNi₃(110) on F-43m SiC(110)", "family": "metals on semiconductors and insulators", "design": {"substrate": "SiC", "film": "FeNi3", "fit": 1}, "method": "One abrupt interface between two stoichiometric slabs in vacuum, at 0 K, with the film strained to the substrate. Indices are on the axes of each space group's standard setting. Each crystal was relaxed beforehand in r²SCAN+rVV10 in VASP. The learned potential PET-MAD ranked its faces and endings, and with D3 chose the arrangement, and but for magnetic metals and some other magnets set the film's thinning and inner displacements and each slab's far face, which DFT holds as they are. r²SCAN+rVV10 in our DFT code (PAW, 480 eV, dipole correction) relaxed up to 6 Å on each side of the interface, and the same atoms of each slab alone, for up to three pairs of endings. The values are those of the pair with the highest work of separation less the cost of its two cuts, which is the potential's less what the bare slabs gain in DFT. Band edges are those of the unstrained bulk crystals in HSE06, plus any spin–orbit shift from r²SCAN in VASP, lined up by the atoms' potentials in each slab's middle, and followed to the interface along any field there.", "check_against_measurements": {"summary": "The barriers were compared with published measurements on 249 pairs, whatever face was measured and with a pair's two barriers related by its measured gap, and were 0.45 eV off for electrons and 0.53 for holes (root mean square), with the largest misses on wide gaps. Their differences between two substrates under one metal beat predicting none, though for electrons only narrowly without the gaps of over 5 eV, but those between two metals on one substrate didn't: they were 0.44 eV off against 0.38, though 70% of those measured at 0.2 eV or more had the right sign. The works were compared with those of 62 pairs, mostly from liquid drops on ceramics or glass and then raised by 28% (the median by which the solid metals' calculated surface energies exceed their liquids' measured surface tensions), and were 0.76 J/m² too high on average, most of all on nitrides, SiC and diamond, and their differences were worse than predicting none (1.04 against 0.54 J/m²). The dipole is unchecked. Where two metals' barriers were calculated to differ by 0.65 eV or more, the measured difference was typically a third of that, so a ranking of metals is the calculation's, and may not hold in real contacts. The 25 electron barriers that were calculated at 0.6 eV or less, with 1.5 eV or more for holes, were 0.5 eV too low on average. About a fifth of the library was added after this comparison: most of its magnets, ordered alloys and semimetals, every crystal of over 24 atoms, and those with Pr, Nd or a noble gas. Eleven electron barriers with those metals, seven of them Cr's, were then 0.77 eV off, or 0.43 without Cr on BN, which was 2.2 eV too low. Three more were stopped unfinished.", "properties": {"electron barrier": {"bar": "missed, with an error in a change of substrate of 0.63 eV, against a bar of 0.40 and 1.31 for predicting no change", "least_change_taken_as_resolved": "0.65 eV"}, "hole barrier": {"bar": "missed, with an error in a change of substrate of 0.80 eV, against a bar of 0.40 and 1.71 for predicting no change", "least_change_taken_as_resolved": "0.8 eV"}}, "failed": {"a barrier's change between two metals on one substrate": "an error of 0.44 eV, against a bar of 0.40 and 0.38 for predicting no change", "work of separation": "an error in a change of 1.04 J/m², against a bar of 0.45 and 0.54 for predicting no change"}}, "known_limit": "Against measurements of liquid metals on crystals with a gap, this method's works of separation did worse than predicting no change. They are those of ideal, clean faces, and can be many times the measured ones, above all on diamond, SiC and nitrides. Our DFT code often warns that a k-mesh, which is shifted off Γ, lacks the crystal's symmetry. For 107 bulk crystals with that warning, the HSE06 gaps were within 0.1 eV of VASP's. Its effect on the slabs is untested.", "warnings": ["Nothing tests how far the two crystals would react in time, or whether this interface could be grown. Other faces, endings or oxygen contents can give very different values."], "caution": "Some of these results are doubtful; see the notes after them.", "substrate": {"formula": "SiC", "space_group": "F-43m", "lattice_lengths_A": [4.35, 4.35, 4.35], "face": "(110)", "cells_in_the_ending": 1, "outer_planes_before_relaxing": "SiC, SiC at 1.5 Å", "on_the_relaxed_bare_face": "each element's outermost atom lies at a depth of 0.0 Å for C and 0.2 Å for Si", "hse06_gap_eV": 2.22, "r2scan_rvv10_gap_without_spin_orbit_coupling_eV": 1.68, "spin_orbit_coupling_included": false, "bare_ionisation_energy_eV": 6.72, "bare_electron_affinity_eV": 4.49}, "film": {"formula": "FeNi3", "space_group": "Pm-3m", "lattice_lengths_A": [3.505, 3.505, 3.505], "face": "(110)", "cells_in_the_ending": 1, "outer_planes_before_relaxing": "Ni₂, FeNi at 1.2 Å, Ni₂ at 2.5 Å", "on_the_relaxed_bare_face": "each element's outermost atom lies at a depth of 0.0 Å for Ni and 1.1 Å for Fe", "note": "The lattice lengths are the unstrained crystal's, and the bare levels the strained film's.", "bare_work_function_eV": 4.35}, "fit": "3 cells of FeNi₃(110) on 4 of SiC(110), with [1-11] along [1-10], in 53.5 Å² and 156 atoms; the film is strained by +1.4% and +1.4% in the plane and −1.5% along its normal", "values": {"electron_barrier_eV": 0.86, "hole_barrier_eV": 1.36, "work_of_separation_J_per_m2": 3.63, "shortest_distance_across_A": 1.95, "interface_dipole_eV": -1.01}, "standard_errors": {}, "definitions": {"electron_barrier_eV": "The substrate's conduction edge less the Fermi level.", "hole_barrier_eV": "The Fermi level less the substrate's valence edge.", "work_of_separation_J_per_m2": "The energy to part the interface into two relaxed slabs, with the film still strained.", "shortest_distance_across_A": "The shortest distance between an atom of the substrate and one of the film.", "interface_dipole_eV": "How far joining raises the film's levels against the substrate's, from where a common vacuum level puts them."}, "search": ["the learned potential PET-MAD, with D3's dispersion, relaxed 32 placings of 2 pairs of endings, and has a work of separation of 3.70 J/m² for this one", "SiC ends, before relaxing and in one cell of its face, in SiC, SiC at 1.5 Å", "FeNi₃ ends, before relaxing and in one cell of its face, in Ni₂, FeNi at 1.2 Å, Ni₂ at 2.5 Å", "the potential has no spin, and was given Cr in place of Fe", "in the search, ferromagnetic FeNi₃ kept its bulk's structure throughout"], "other_endings": ["in the same DFT with FeNi₃ ending in FeNi, Ni₂ at 1.2 Å, FeNi at 2.5 Å, which ranks 0.25 J/m² behind: electron barrier 0.72 eV, hole barrier 1.50 eV, dipole −1.13 eV and work of separation 3.34 J/m², with a bare work function of 4.09 eV for FeNi₃ and Ni–C nearest across (its joined cell's furthest atom, of Ni, moved 0.83 Å; less sure, for states deep in a bare slab's gap)"], "bonding": "shortest distance across 1.95 Å (Ni–C, the film's atom first); contacts within 1.17 times their covalent radii and 0.7 Å of both atoms' shortest: Ni–C 7.5 per nm² at 1.95–2.00 Å, Ni–Si 14.9 per nm² at 2.30–2.39 Å", "structure": {"cell_A": [[6.152, 0.0, 0.0], [0.0, 8.701, 0.0], [0.0, 0.0, 43.2]], "symbols": "Si C Si C Si C Si C Si C Si C Si C Si C Si C Si C Si C Si C Si C Si C Si C Si C Si C Si C Si C Si C Si C Si C Si C Si C Si C Si C Si C Si C Si C Si C Si C Si C Si C Si C Si C Si C Si C Si C Si C Si C Si C Si C Si C Si C Si C Si C Si C Si C Fe Ni Ni Ni Fe Ni Ni Ni Fe Ni Ni Ni Fe Ni Ni Ni Fe Ni Ni Ni Fe Ni Ni Ni Fe Ni Ni Ni Fe Ni Ni Ni Fe Ni Ni Ni Fe Ni Ni Ni Fe Ni Ni Ni Fe Ni Ni Ni Fe Ni Ni Ni Fe Ni Ni Ni Fe Ni Ni Ni", "substrate_atoms": 96, "positions_from_the_learned_potential_A": [[1.53, 1.95, 7.08], [6.15, 1.13, 6.84], [6.15, 0.0, 8.31], [1.54, 3.29, 8.35], [1.54, 2.17, 9.92], [6.15, 1.08, 9.89], [6.15, 0.0, 11.43], [1.54, 3.27, 11.43], [1.54, 2.18, 12.97], [0.0, 1.09, 12.97], [0.0, 0.0, 14.51], [1.54, 3.26, 14.51], [1.54, 2.18, 16.04], [0.0, 1.09, 16.04], [0.0, 0.0, 17.58], [1.54, 3.26, 17.58], [1.54, 2.17, 19.12], [6.15, 1.09, 19.11], [6.15, 8.7, 20.64], [1.54, 3.27, 20.65], [1.54, 2.17, 22.19], [0.01, 1.12, 22.17], [0.0, 8.66, 23.61], [1.51, 3.24, 23.69], [1.53, 6.3, 7.08], [6.15, 5.48, 6.84], [6.15, 4.35, 8.31], [1.54, 7.64, 8.35], [1.54, 6.52, 9.92], [6.15, 5.43, 9.89], [6.15, 4.35, 11.43], [1.54, 7.62, 11.43], [1.54, 6.53, 12.97], [0.0, 5.44, 12.97], [0.0, 4.35, 14.51], [1.54, 7.61, 14.51], [1.54, 6.53, 16.04], [0.0, 5.44, 16.04], [0.0, 4.35, 17.58], [1.54, 7.61, 17.58], [1.54, 6.52, 19.12], [6.15, 5.44, 19.12], [6.15, 4.34, 20.65], [1.54, 7.62, 20.65], [1.54, 6.52, 22.2], [0.01, 5.47, 22.17], [0.01, 4.32, 23.63], [1.53, 7.59, 23.72], [4.61, 1.95, 7.08], [3.07, 1.13, 6.84], [3.08, 0.0, 8.31], [4.61, 3.29, 8.35], [4.61, 2.17, 9.92], [3.07, 1.08, 9.89], [3.08, 0.0, 11.43], [4.61, 3.27, 11.43], [4.61, 2.18, 12.97], [3.08, 1.09, 12.97], [3.08, 0.0, 14.51], [4.61, 3.26, 14.51], [4.61, 2.18, 16.04], [3.08, 1.09, 16.04], [3.08, 0.0, 17.58], [4.61, 3.26, 17.58], [4.61, 2.17, 19.12], [3.08, 1.09, 19.11], [3.08, 8.7, 20.65], [4.61, 3.26, 20.67], [4.61, 2.16, 22.23], [3.07, 1.1, 22.18], [3.05, 8.66, 23.68], [4.6, 3.32, 23.66], [4.61, 6.3, 7.08], [3.07, 5.48, 6.84], [3.08, 4.35, 8.31], [4.61, 7.64, 8.35], [4.61, 6.52, 9.92], [3.07, 5.43, 9.89], [3.08, 4.35, 11.43], [4.61, 7.62, 11.43], [4.61, 6.53, 12.97], [3.08, 5.44, 12.97], [3.08, 4.35, 14.51], [4.61, 7.61, 14.51], [4.61, 6.53, 16.04], [3.08, 5.44, 16.04], [3.08, 4.35, 17.58], [4.61, 7.61, 17.58], [4.61, 6.53, 19.12], [3.08, 5.44, 19.11], [3.08, 4.35, 20.64], [4.61, 7.61, 20.66], [4.61, 6.52, 22.22], [3.07, 5.45, 22.17], [3.03, 4.3, 23.67], [4.61, 7.66, 23.64], [0.57, 5.0, 36.36], [2.62, 3.55, 36.36], [2.62, 5.72, 35.14], [0.57, 7.17, 35.14], [4.67, 6.45, 33.92], [0.57, 5.0, 33.92], [0.57, 7.17, 32.7], [2.62, 5.72, 32.7], [0.57, 5.0, 31.48], [4.67, 6.45, 31.48], [2.62, 5.72, 30.26], [0.57, 7.17, 30.26], [4.67, 6.45, 29.04], [0.57, 5.0, 29.04], [0.57, 7.17, 27.82], [2.62, 5.72, 27.82], [0.57, 5.0, 26.6], [4.67, 6.45, 26.6], [2.62, 5.72, 25.38], [0.57, 7.17, 25.38], [2.62, 7.9, 36.36], [4.67, 6.45, 36.36], [4.67, 8.62, 35.14], [2.62, 1.37, 35.14], [0.57, 0.65, 33.92], [2.62, 7.9, 33.92], [2.62, 1.37, 32.7], [4.67, 8.62, 32.7], [2.62, 7.9, 31.48], [0.57, 0.65, 31.48], [4.67, 8.62, 30.26], [2.62, 1.37, 30.26], [0.57, 0.65, 29.04], [2.62, 7.9, 29.04], [2.62, 1.37, 27.82], [4.67, 8.62, 27.82], [2.62, 7.9, 26.6], [0.57, 0.65, 26.6], [4.67, 8.62, 25.38], [2.62, 1.37, 25.38], [4.67, 2.1, 36.36], [0.57, 0.65, 36.36], [0.57, 2.82, 35.14], [4.67, 4.27, 35.14], [2.62, 3.55, 33.92], [4.67, 2.1, 33.92], [4.67, 4.27, 32.7], [0.57, 2.82, 32.7], [4.67, 2.1, 31.48], [2.62, 3.55, 31.48], [0.57, 2.82, 30.26], [4.67, 4.27, 30.26], [2.62, 3.55, 29.04], [4.67, 2.1, 29.04], [4.67, 4.27, 27.82], [0.57, 2.82, 27.82], [4.67, 2.1, 26.6], [2.62, 3.55, 26.6], [0.57, 2.82, 25.38], [4.67, 4.27, 25.38]], "relaxed_positions_A": [[1.53, 1.95, 7.08], [6.15, 1.13, 6.84], [6.15, 0.0, 8.31], [1.54, 3.29, 8.35], [1.54, 2.17, 9.92], [6.15, 1.08, 9.89], [6.15, 0.0, 11.43], [1.54, 3.27, 11.43], [1.54, 2.18, 12.97], [0.0, 1.09, 12.97], [0.0, 0.0, 14.51], [1.54, 3.26, 14.51], [1.54, 2.18, 16.04], [0.0, 1.09, 16.04], [0.0, 0.0, 17.58], [1.54, 3.26, 17.58], [1.54, 2.17, 19.12], [6.15, 1.08, 19.13], [6.15, 8.69, 20.66], [1.54, 3.26, 20.66], [1.55, 2.16, 22.19], [0.01, 1.1, 22.2], [0.04, 8.65, 23.66], [1.53, 3.21, 23.7], [1.53, 6.3, 7.08], [6.15, 5.48, 6.84], [6.15, 4.35, 8.31], [1.54, 7.64, 8.35], [1.54, 6.52, 9.92], [6.15, 5.43, 9.89], [6.15, 4.35, 11.43], [1.54, 7.62, 11.43], [1.54, 6.53, 12.97], [0.0, 5.44, 12.97], [0.0, 4.35, 14.51], [1.54, 7.61, 14.51], [1.54, 6.53, 16.04], [0.0, 5.44, 16.04], [0.0, 4.35, 17.58], [1.54, 7.61, 17.58], [1.54, 6.52, 19.12], [6.15, 5.43, 19.13], [6.15, 4.34, 20.66], [1.54, 7.61, 20.66], [1.55, 6.5, 22.2], [0.01, 5.45, 22.2], [0.03, 4.29, 23.66], [1.55, 7.56, 23.72], [4.61, 1.95, 7.08], [3.07, 1.13, 6.84], [3.08, 0.0, 8.31], [4.61, 3.29, 8.35], [4.61, 2.17, 9.92], [3.07, 1.08, 9.89], [3.08, 0.0, 11.43], [4.61, 3.27, 11.43], [4.61, 2.18, 12.97], [3.08, 1.09, 12.97], [3.08, 0.0, 14.51], [4.61, 3.26, 14.51], [4.61, 2.18, 16.04], [3.08, 1.09, 16.04], [3.08, 0.0, 17.58], [4.61, 3.26, 17.58], [4.62, 2.17, 19.13], [3.08, 1.08, 19.12], [3.08, 8.69, 20.66], [4.62, 3.25, 20.68], [4.61, 2.16, 22.24], [3.08, 1.08, 22.19], [3.04, 8.64, 23.71], [4.61, 3.3, 23.7], [4.61, 6.3, 7.08], [3.07, 5.48, 6.84], [3.08, 4.35, 8.31], [4.61, 7.64, 8.35], [4.61, 6.52, 9.92], [3.07, 5.43, 9.89], [3.08, 4.35, 11.43], [4.61, 7.62, 11.43], [4.61, 6.53, 12.97], [3.08, 5.44, 12.97], [3.08, 4.35, 14.51], [4.61, 7.61, 14.51], [4.61, 6.53, 16.04], [3.08, 5.44, 16.04], [3.08, 4.35, 17.58], [4.61, 7.61, 17.58], [4.62, 6.52, 19.13], [3.08, 5.43, 19.12], [3.08, 4.34, 20.66], [4.62, 7.6, 20.67], [4.61, 6.51, 22.23], [3.08, 5.43, 22.19], [3.02, 4.29, 23.71], [4.62, 7.66, 23.67], [0.57, 5.01, 36.36], [2.62, 3.56, 36.36], [2.62, 5.73, 35.14], [0.57, 7.18, 35.14], [4.67, 6.46, 33.91], [0.57, 5.01, 33.91], [0.57, 7.18, 32.69], [2.62, 5.73, 32.69], [0.57, 5.01, 31.47], [4.67, 6.46, 31.47], [2.62, 5.73, 30.25], [0.57, 7.18, 30.25], [4.67, 6.46, 29.01], [0.57, 5.01, 29.02], [0.56, 7.19, 27.82], [2.61, 5.77, 27.81], [0.58, 5.0, 26.52], [4.66, 6.45, 26.62], [2.61, 5.83, 25.38], [0.56, 7.1, 25.4], [2.62, 7.91, 36.36], [4.67, 6.46, 36.36], [4.67, 8.63, 35.14], [2.62, 1.38, 35.14], [0.57, 0.66, 33.91], [2.62, 7.91, 33.91], [2.62, 1.38, 32.69], [4.67, 8.63, 32.69], [2.62, 7.91, 31.47], [0.57, 0.66, 31.47], [4.67, 8.64, 30.25], [2.62, 1.38, 30.24], [0.57, 0.66, 28.99], [2.62, 7.92, 29.02], [2.62, 1.41, 27.79], [4.67, 8.65, 27.8], [2.59, 7.97, 26.55], [0.56, 0.64, 26.52], [4.66, 8.58, 25.39], [2.61, 1.5, 25.35], [4.67, 2.11, 36.36], [0.57, 0.66, 36.36], [0.57, 2.83, 35.14], [4.67, 4.28, 35.14], [2.62, 3.56, 33.91], [4.67, 2.11, 33.91], [4.67, 4.28, 32.69], [0.57, 2.83, 32.69], [4.67, 2.11, 31.47], [2.62, 3.56, 31.47], [0.57, 2.83, 30.25], [4.67, 4.28, 30.25], [2.62, 3.57, 29.0], [4.67, 2.11, 29.02], [4.67, 4.28, 27.8], [0.56, 2.83, 27.81], [4.66, 2.1, 26.52], [2.61, 3.63, 26.59], [0.62, 2.78, 25.41], [4.66, 4.31, 25.38]], "largest_force_eV_per_A": 0.046}, "notes_on_the_results": {"warnings": ["Alone, the slab of SiC has states deep in its gap, as a face that isn't fully reconstructed does. Its bare levels, the dipole and the work may therefore be far from a real surface's, and so may the line-up where the crystals hardly bond."]}, "run_times": ["structure search with the learned potential PET-MAD and D3 (156 atoms): 325 s on 16 vCPUs (AMD EPYC).", "r²SCAN+rVV10 potentials and edges of a bulk crystal in our DFT code (2 atoms): 6 s on 16 vCPUs (Intel Xeon).", "HSE06 band edges of a bulk crystal in our DFT code (2 atoms): 8 s on 16 vCPUs (Intel Xeon).", "r²SCAN+rVV10 relaxation of a slab in our DFT code, 5 runs (60 to 156 atoms): 38 to 1,456 s each on 16 vCPUs (AMD EPYC).", "r²SCAN+rVV10 single point of a slab in our DFT code, 2 runs (156 atoms): 421 to 950 s each on 60 vCPUs (Intel Xeon).", "r²SCAN+rVV10 single point of a slab in our DFT code, 3 runs (60 to 96 atoms): 59 to 327 s each on 16 vCPUs (Intel Xeon)."]}